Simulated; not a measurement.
{"film": "amorphous In–Ga–Zn oxide (In:Ga:Zn = 4:2:3)", "defect": "an added H₂ molecule", "series": "H₂ molecules in amorphous In–Ga–Zn oxide (In:Ga:Zn = 4:2:3), from site to site", "method": "Plane-wave PAW DFT in our DFT code, at the one k-point (¼, ¼, ¼) and at the film's own fixed lattice. r²SCAN found the structures, with the middle of a smooth cutoff at 330 eV in the searches and then at 540 eV. HSE06, DD-PBE0 and HISS are single points at those structures, at 510 eV. DD-PBE0 has 1/ε∞ = 0.267 of exact exchange, by the film's calculated ε∞, and HISS is a double range-separated hybrid. An even number of electrons was relaxed without spin, and then tested for a lower magnetic state in r²SCAN, but in the hybrids only at saddles with a narrow gap. \"HSE06, relaxed\" is no single point, but has each structure converged again in HSE06. At each charge DFT relaxed starting structures about the site, and for a full shell that stayed there a learned potential proposed more. The lowest form at the site was taken, which needn't be the lowest in the cell. Where hops were searched, it then settled, step by step, into any lower minimum that it reaches with its electrons kept, either over less than 0.2 eV or, if that minimum is no hop away, by a way no higher than its lowest hop. Values are for the settled form unless they say otherwise. Only intact H₂ was searched, and a split pair may lie lower. Its turning is treated as a harmonic vibration, which is crude in a wide void. A hop moves an O or H by over 1.5 Å to another site, or changes what an H is bonded to. It keeps any trapped electrons at every minimum and saddle on its way, and in r²SCAN has a barrier back of at least 0.15 eV. Its barrier is r²SCAN's highest saddle over the start, with no zero-point energy or correction for images. Where it has several, those within 0.1 eV of that one were tested too, and some lower ones, as where its prefactor is large. Its rate adds the waiting time over any of them that lengthens the wait by a quarter or more in some method. An untested one may still be the slowest. A rate is along that one way, and counts no time in any minimum but the start. A hop's end may fall further. A single hop may be undone, so these aren't the activation energies of diffusion. Climbing-image nudged elastic bands (NEBs) ran towards the likeliest neighbouring minima. A saddle was sought at each hump, and any that converged was relaxed down both sides, until saddles, or NEBs with no hump, joined the two ends, or a few rounds had run. The lowest hops found are given, with each sort of end in turn. Rates are from harmonic transition-state theory with quantum modes and no thermal expansion, times Skodje and Truhlar's tunnelling factor for a parabolic barrier. A prefactor is one saddle's rate divided by exp(−barrier/kT), so it includes the zero-point energy, which the barrier leaves out. Every method's rate has r²SCAN's prefactor, in which any other mode within 15 cm⁻¹ of zero counts as 15. The modes are the whole cell's, at the lower cutoff. Structures and charges are r²SCAN's. In, Ga and Zn count as bonded to O within 2.65, 2.35 and 2.5 Å, and to H within 2.45, 2.2 and 2.25. A bond to O is broken or made if it passes that by 0.15 Å on both sides. Coordinates are in Å from the O, the vacant site, the H or the middle of two H.", "film's_making": "The film is modelled by 6 cubic, periodic and stoichiometric cells of 168 atoms, with no surface and no hydrogen of their own. A learned potential cooled each from a melt, at 10 K/ps from 1,900 to 700 K, at no pressure. 2 more of this film's cells were dropped for beginning to crystallise. r²SCAN relaxed the cells to zero pressure, though a cube keeps a shear stress of about 1 GPa, and aged them: it put a vacancy (neutral, and +2) or a proton at each O, or a hydride beside each metal atom, relaxed, undid that and relaxed again, and kept any form that was over 0.04 eV lower with no O–O or metal–metal bond. A wider search can still find lower ones. A sputtered or ALD film isn't made so, and its structure may differ.", "known_errors": "At 34 sites r²SCAN's search was repeated with twice the effort and another seed. Of their 50 lowest barriers, 37 stayed within 0.05 eV. The rest moved by a median of 24%, and three several-fold, mostly as the defect began in another form. At the full cutoff and with opposite finite differences, 12 hops' r²SCAN prefactors moved by 0.08 of a decade (root mean square; 20%), but the harmonic approximation itself wasn't tested. Converged again in cells eight times as large, in r²SCAN at the lower cutoff, 61 barriers moved by 0.10 eV (root mean square; 12% of their mean), and most where the defect rearranges the film widely. Nine more had saddles whose filled level lay over r²SCAN's conduction edge or within 0.3 eV of it, and at least four of those ionised. Even with their electrons kept at the defect, the nine fell by 25% on average (17% in HSE06 at those structures), and two by over 75%. At the same structures, 31 r²SCAN barriers differed in VASP by 0.05 eV (root mean square; 6%). Against the RPA at the same structures, 36 barriers of defects with H were on average 12% lower in r²SCAN, and 7 to 8% in HSE06 and DD-PBE0, while HISS's scattered by 12%. For 24 of bare vacancies, the root mean square difference was 5% in HSE06 and DD-PBE0, 10% in r²SCAN and 14% in HISS.", "lab_check": "We found no measured barrier or rate that is known to be this defect's, so these values are unchecked. Models of films' anneals and transistors' drift that were built on like calculations have missed their tests against measurements.", "cell": {"atoms": "In32 Ga16 Zn24 O96", "side_Å": 13.03, "film's_density_g/cm³": 6.04}, "site": "cell 6, site 145, an O that was chosen beside its cell's widest void", "charges": [{"charge": "0", "start": {"hydrogen_is": "H₂", "hydrogen": [{"nearest_O_Å": 2.622, "other_H_Å": 0.749, "Bader_charge_e": -0.05}, {"nearest_O_Å": 2.396, "other_H_Å": 0.749, "Bader_charge_e": 0.04}]}, "search": "33 relaxations at neighbouring places, 31 NEBs and 31 saddles", "hops": [{"hop": "from H₂ to one H on metal and a hydroxyl", "saddles_on_the_way": 1, "H_moves_Å": [1.14, 1.47], "film's_change": {"furthest_move": "O by 0.74 Å", "move_over_0.5_Å": "4 O and 1 In", "bonds_broken": "1 In–O and 2 Ga–O", "bonds_made": "1 In–O and 3 Zn–O"}, "saddle": {"its_unstable_mode_moves_most": "H", "hydrogen": [{"nearest_O_Å": 2.233, "its_metals": "In at 2.01 Å (5 O)", "other_H_Å": 0.961, "Bader_charge_e": -0.39}, {"nearest_O_Å": 1.274, "next_O_Å": 2.66, "between_those_O_Å": 2.78, "nearest_O's_metals": "Ga at 1.86 Å (4 O), In at 2.11 Å (5 O), Zn at 2.26 Å (5 O)", "other_H_Å": 0.961, "Bader_charge_e": 0.4}], "atoms_within_3.5_Å_of_the_moving_H_xyz": "H 0.00 0.00 0.00; H 0.22 -0.94 0.00; O -0.38 1.22 -0.06; Ga -1.29 1.24 -1.69; In 1.06 -1.37 -1.77; O -0.11 0.24 -2.65; O 2.59 -0.19 -0.75; O -2.35 -1.55 0.71; Zn -1.53 1.67 1.83; Zn 2.68 0.26 1.15; In 0.99 2.80 0.22; O -0.78 0.18 2.95; Ga -1.90 -1.18 2.44; O 2.28 -1.20 2.28; O -0.17 -3.02 -1.65; O -3.10 1.43 0.77", "imaginary_wavenumber_cm⁻¹": 758}, "end": {"hydrogen_is": "one H on metal and a hydroxyl", "hydrogen": [{"nearest_O_Å": 2.508, "its_metals": "In at 1.94 Å (5 O), In at 2.16 Å (4 O)", "other_H_Å": 1.748, "Bader_charge_e": -0.49}, {"nearest_O_Å": 0.979, "next_O_Å": 2.71, "between_those_O_Å": 2.78, "nearest_O's_metals": "Ga at 1.91 Å (4 O), In at 2.16 Å (5 O), Zn at 2.42 Å (5 O)", "other_H_Å": 1.748, "Bader_charge_e": 0.59}]}, "end_over_the_start_eV": {"r²SCAN": -0.02, "HSE06": -0.09, "DD-PBE0": -0.1, "HISS": -0.09, "HSE06, relaxed": -0.09}, "barrier_eV": {"r²SCAN": 0.35, "HSE06": 0.35, "DD-PBE0": 0.35, "HISS": 0.42, "HSE06, relaxed": 0.33}, "barrier's_range_across_methods": {"eV": 0.09, "percent_of_their_mean": 24}, "zero-point_change_eV": -0.01, "rates": {"100 °C": {"prefactor_THz": 3.6, "log10_of_the_rate_per_second": {"r²SCAN": 7.9, "HSE06": 7.9, "DD-PBE0": 7.8, "HISS": 6.9, "HSE06, relaxed": 8.1}, "range_in_decades": 1.2, "H's_rate_over_D's": 2.5}, "250 °C": {"prefactor_THz": 2.0, "log10_of_the_rate_per_second": {"r²SCAN": 9.0, "HSE06": 9.0, "DD-PBE0": 8.9, "HISS": 8.3, "HSE06, relaxed": 9.1}, "range_in_decades": 0.8, "H's_rate_over_D's": 2.2}, "400 °C": {"prefactor_THz": 1.3, "log10_of_the_rate_per_second": {"r²SCAN": 9.5, "HSE06": 9.5, "DD-PBE0": 9.5, "HISS": 9.0, "HSE06, relaxed": 9.6}, "range_in_decades": 0.6, "H's_rate_over_D's": 2.1}}}, {"hop": "from H₂ to one H on metal and a hydroxyl", "saddles_on_the_way": 1, "H_moves_Å": [1.16, 1.48], "film's_change": {"furthest_move": "O by 0.98 Å", "move_over_0.5_Å": "3 O and 1 In", "bonds_broken": "1 Ga–O and 1 Zn–O", "bonds_made": "1 In–O and 1 Zn–O"}, "saddle": {"its_unstable_mode_moves_most": "H", "hydrogen": [{"nearest_O_Å": 2.227, "its_metals": "In at 1.98 Å (5 O)", "other_H_Å": 0.994, "Bader_charge_e": -0.4}, {"nearest_O_Å": 1.241, "next_O_Å": 2.65, "between_those_O_Å": 3.23, "nearest_O's_metals": "Ga at 1.89 Å (4 O), Zn at 2.11 Å (4 O), In at 2.27 Å (5 O)", "other_H_Å": 0.994, "Bader_charge_e": 0.41}], "atoms_within_3.5_Å_of_the_moving_H_xyz": "H 0.00 0.00 0.00; H 0.97 -0.03 -0.22; O -1.19 -0.17 0.32; Ga -1.11 0.12 2.19; In -1.19 -2.04 -0.96; O 0.31 2.61 -0.32; In 1.76 -0.13 -2.03; O 0.49 -1.77 -2.13; Zn -2.72 1.05 -0.47; O 0.00 1.48 2.70; Ga -0.52 2.52 -1.92; O 0.63 1.48 -2.90; Zn -0.73 2.94 1.45; O -0.97 -3.21 0.68", "imaginary_wavenumber_cm⁻¹": 817}, "end": {"hydrogen_is": "one H on metal and a hydroxyl", "hydrogen": [{"nearest_O_Å": 2.511, "its_metals": "In at 1.90 Å (5 O), In at 2.19 Å (5 O)", "other_H_Å": 2.203, "Bader_charge_e": -0.47}, {"nearest_O_Å": 0.985, "next_O_Å": 1.97, "between_those_O_Å": 2.88, "nearest_O's_metals": "Ga at 1.92 Å (4 O), Zn at 2.18 Å (4 O), In at 2.46 Å (5 O)", "other_H_Å": 2.203, "Bader_charge_e": 0.61}]}, "end_over_the_start_eV": {"r²SCAN": 0.45, "HSE06": 0.36, "DD-PBE0": 0.35, "HISS": 0.36, "HSE06, relaxed": 0.36}, "barrier_eV": {"r²SCAN": 0.63, "HSE06": 0.61, "DD-PBE0": 0.62, "HISS": 0.67, "HSE06, relaxed": 0.59}, "barrier's_range_across_methods": {"eV": 0.08, "percent_of_their_mean": 13}, "zero-point_change_eV": -0.03, "rates": {"100 °C": {"prefactor_THz": 79.0, "log10_of_the_rate_per_second": {"r²SCAN": 5.3, "HSE06": 5.7, "DD-PBE0": 5.6, "HISS": 4.8, "HSE06, relaxed": 5.9}, "range_in_decades": 1.1, "H's_rate_over_D's": 2.9}, "250 °C": {"prefactor_THz": 38.0, "log10_of_the_rate_per_second": {"r²SCAN": 7.5, "HSE06": 7.7, "DD-PBE0": 7.6, "HISS": 7.1, "HSE06, relaxed": 7.9}, "range_in_decades": 0.8, "H's_rate_over_D's": 2.4}, "400 °C": {"prefactor_THz": 24.0, "log10_of_the_rate_per_second": {"r²SCAN": 8.6, "HSE06": 8.8, "DD-PBE0": 8.8, "HISS": 8.3, "HSE06, relaxed": 8.9}, "range_in_decades": 0.6, "H's_rate_over_D's": 2.2}}}, {"hop": "H₂ moves to another place", "saddles_on_the_way": 2, "H_moves_Å": [6.8, 5.46], "film's_change": {"furthest_move": "O by 1.76 Å", "move_over_0.5_Å": "3 O", "bonds_broken": "1 In–O, 1 Ga–O and 1 Zn–O", "bonds_made": "4 In–O and 1 Zn–O"}, "saddle": {"its_unstable_mode_moves_most": "H", "hydrogen": [{"nearest_O_Å": 1.88, "its_metals": "Zn at 2.05 Å (4 O)", "other_H_Å": 0.757, "Bader_charge_e": 0.0}, {"nearest_O_Å": 1.953, "other_H_Å": 0.757, "Bader_charge_e": -0.02}], "atoms_within_3.5_Å_of_the_moving_H_xyz": "H 0.00 0.00 0.00; H -0.63 0.42 0.04; O 1.40 -0.22 -1.34; Ga -0.17 0.20 -2.20; Zn -0.72 0.77 2.06; O -2.24 0.24 0.98; In 2.00 1.58 -0.13; O 0.69 2.05 1.59; Zn -2.41 -1.17 -0.31; O -1.18 -2.44 0.60; O -1.86 -0.56 -2.13; O 0.23 -0.79 2.85; O -0.46 2.02 -2.26; Ga -0.90 -2.15 2.37", "imaginary_wavenumber_cm⁻¹": 190}, "end": {"hydrogen_is": "H₂", "hydrogen": [{"nearest_O_Å": 2.132, "other_H_Å": 0.746, "Bader_charge_e": -0.04}, {"nearest_O_Å": 2.193, "other_H_Å": 0.746, "Bader_charge_e": 0.01}]}, "end_over_the_start_eV": {"r²SCAN": 0.31, "HSE06": 0.42, "DD-PBE0": 0.43, "HISS": 0.51, "HSE06, relaxed": 0.4}, "barrier_eV": {"r²SCAN": 1.08, "HSE06": 1.18, "DD-PBE0": 1.19, "HISS": 1.29, "HSE06, relaxed": 1.16}, "barrier's_range_across_methods": {"eV": 0.21, "percent_of_their_mean": 18}, "zero-point_change_eV": 0.03, "rates": {"100 °C": {"prefactor_THz": 5.0, "log10_of_the_rate_per_second": {"r²SCAN": -1.9, "HSE06": -3.2, "DD-PBE0": -3.3, "HISS": -4.8, "HSE06, relaxed": -3.0}, "range_in_decades": 2.8, "H's_rate_over_D's": 1.0}, "250 °C": {"prefactor_THz": 6.2, "log10_of_the_rate_per_second": {"r²SCAN": 2.4, "HSE06": 1.4, "DD-PBE0": 1.4, "HISS": 0.3, "HSE06, relaxed": 1.6}, "range_in_decades": 2.0, "H's_rate_over_D's": 1.2}, "400 °C": {"prefactor_THz": 6.7, "log10_of_the_rate_per_second": {"r²SCAN": 4.7, "HSE06": 4.0, "DD-PBE0": 3.9, "HISS": 3.1, "HSE06, relaxed": 4.1}, "range_in_decades": 1.6, "H's_rate_over_D's": 1.3}}}]}], "note_on_the_runs": "A run of rough relaxations has up to four, with the time of all and the steps of the longest.", "run_times": ["rough r²SCAN relaxations of a search, in our DFT code, 9 runs (170 atoms): 118 to 805 s each on 8 vCPUs (AMD EPYC, Intel Xeon).", "rough r²SCAN bands, with their saddles and descents, in our DFT code, 31 runs (170 atoms): 109 to 2,581 s each on 8 vCPUs (AMD EPYC, Intel Xeon).", "r²SCAN saddle search and single point, in our DFT code, 3 runs (170 atoms): 222 to 430 s each on 8 vCPUs (AMD EPYC, Intel Xeon).", "single points in HSE06, DD-PBE0, HISS, with the search for lower states, in our DFT code (170 atoms): 48 s on one H100.", "HSE06 saddle search and single point, in our DFT code (170 atoms): 39 s on one H100.", "r²SCAN relaxation and single point, in our DFT code, 3 runs (170 atoms): 254 to 374 s each on 8 vCPUs (AMD EPYC, Intel Xeon).", "single points in HSE06, DD-PBE0, HISS, with the search for lower states, in our DFT code, 5 runs (170 atoms): 39 to 74 s each on one H200.", "HSE06 relaxation and single point, in our DFT code (170 atoms): 24 s on one H100.", "the whole cell's rough r²SCAN force constants, by finite differences, in our DFT code, 4 runs (170 atoms): 185 to 235 s each on one H200.", "HSE06 saddle search and single point, in our DFT code, 2 runs (170 atoms): 34 to 47 s each on one H200.", "HSE06 relaxation and single point, in our DFT code, 2 runs (170 atoms): 30 to 35 s each on one H200."]}